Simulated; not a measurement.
{"formula": "Ta2Nb9", "space_group": "C2/m", "property": "plasma frequency and Fermi velocity", "method": {"name": "r²SCAN", "program": "The DFT code and BoltzTraP2 26.3.1", "known_error": "In our tests on 28 metals, its plasma frequencies missed the measured ones by 13% in the median and were mostly too high, most of all in the magnets Fe and FeSn, at 1.7 and 2.6 times the measured."}, "notes": ["The sums over the Fermi surface are at 300 K, without spin–orbit coupling. The plasma frequency is Drude's, unscreened. All electrons are taken to have one mean free path λ, which isn't calculated. Correlations that make electrons heavier are left out."], "caution": "Some of these results are doubtful; see the notes after them.", "values": {"plasma_frequency_eV": 6.97, "rms_fermi_velocity_1e5_m_per_s": 4.95, "resistivity_times_mean_free_path_1e-16_ohm_m2": 5.48, "lowest_plasma_frequency_eV": 6.77, "highest_plasma_frequency_eV": 7.16, "resistivity_times_mean_free_path_along_best_axis_1e-16_ohm_m2": 5.25, "resistivity_times_mean_free_path_along_worst_axis_1e-16_ohm_m2": 5.68}, "structure": {"cell": {"a": 13.621, "b": 4.685, "c": 7.17, "beta": 119.93}, "sites": [["Ta", "4i", 0.2717, 0, 0.3653], ["Nb", "2a", 0, 0, 0], ["Nb", "4i", 0.0906, 0, 0.4547], ["Nb", "4i", 0.1826, 0, 0.9057], ["Nb", "4i", 0.3647, 0, 0.8214], ["Nb", "4i", 0.4556, 0, 0.2749]], "relaxed_in": "r²SCAN", "starting_structure": "a guess, made by putting other elements into another crystal's structure, and relaxing or resizing it with learned potentials"}, "ground_state": {"method": "r²SCAN", "program": "dft", "energy_above_hull_meV_per_atom": 2, "magnetic_order": "none"}, "notes_on_the_results": {"notes": ["The plasma frequency is 7.16 eV at 12° from the normal to the ab plane, 6.99 at 12° from a and 6.77 along b, with a root mean square of 6.97.", "The resistivity times λ is 5.25 × 10⁻¹⁶ Ω m² normal to the ab plane, 5.54 along a and 5.68 along b, with a harmonic mean of 5.48.", "These figures aren't quite converged: between the two densest k-meshes that were used, the lowest, the middle and the highest plasma frequency differ by 0.28, 0.19 and 0.24 eV, and their root mean square by 3%.", "A check of the slopes at some points suggests that the interpolation makes the plasma frequency about 6% too low."]}, "run_times": {"this_property": ["r²SCAN single point with band energies, 25 runs (11 atoms, 240 k-points): from 9 s (bands at 112 k-points) to 46 s (bands at 1,059 k-points) on 16 vCPUs, summing to 13 min.", "BoltzTraP2, band interpolation and Boltzmann transport, 4 runs (11 atoms, 12 bands): from 6 s (112 irreducible k-points) to 28 s (2,118 irreducible k-points) on 4 vCPUs (AMD EPYC), summing to 50 s.", "BoltzTraP2, band interpolation and Boltzmann transport, 2 runs (11 atoms, 12 bands): 1.7 min (6,132 irreducible k-points) and 7.5 min (12,636 irreducible k-points) on 32 vCPUs.", "Together these used 8.4 vCPU-hours."]}}